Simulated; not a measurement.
{"series": "Pairs of an interstitial H with a defect on a site of As in In0.5Ga0.5As ordered in (001) planes, at the charge 0", "what_changes": "the partner", "about": "These values are gathered from the members' own records, and the series may have further members that aren't given here. A pair of members is compared in the methods that have both. The methods disagree on it if two put it in opposite orders, each by more than any stated margin, and it's otherwise too close to tell if one is within that margin. Signs are counted likewise. A percentage is null where the mean size is within the margin. Agreement between methods doesn't show that they're right.", "quantities": [{"quantity": "the relaxation volume, in Å³", "methods_and_checks": ["Plane-wave PAW DFT, from supercells' stresses, with each method on its own lattice. Against measurements, and as a share of their mean size, HSE06 missed the volumes of 12 dopants in Si, Ge, GaAs and diamond by 20% on average, the pressure shifts of 16 levels in Si, Ge, GaAs and InP by 19%, and the traceless dipoles of 6 defects in Si and diamond by 26%, with every clear sign right. Most of those levels' shifts are largely the band's own. No other host was checked, and so no oxide or nitride."], "members": [{"member": "C on a site of As", "HSE06": -10.3, "DD-r²SCAN": -10.4, "r²SCAN": -10.6}, {"member": "S on a site of As", "HSE06": 4.7, "DD-r²SCAN": 4.7, "r²SCAN": 4.7}, {"member": "a vacancy of As", "HSE06": -9.2, "DD-r²SCAN": -9.8, "r²SCAN": -10.1}], "agreement": {"margin": 0.7, "all methods": {"on_each_member's_sign": {"agree": 3, "disagree": 0}, "on_each_pair's_order": {"agree": 2, "disagree": 0, "too_close_to_tell": 1}}, "DD-r²SCAN against HSE06": {"on_each_member's_sign": {"agree": 3, "disagree": 0}, "on_each_pair's_order": {"agree": 2, "disagree": 0, "too_close_to_tell": 1}, "mean_difference": -0.233, "mean_absolute_difference_as_percent_of_the_mean_size": 2.9, "mean_absolute_difference_in_changes_between_members_as_percent_of_their_mean_size": 4.0}, "r²SCAN against HSE06": {"on_each_member's_sign": {"agree": 3, "disagree": 0}, "on_each_pair's_order": {"agree": 2, "disagree": 0, "too_close_to_tell": 1}, "mean_difference": -0.4, "mean_absolute_difference_as_percent_of_the_mean_size": 5.0, "mean_absolute_difference_in_changes_between_members_as_percent_of_their_mean_size": 6.0}}}]}